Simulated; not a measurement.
{"formula": "Ce8TaS17", "space_group": "C2/m", "property": "Bader charges", "method": {"name": "r²SCAN, with Bader's analysis of the density", "program": "our DFT code", "known_error": "In our tests on over 100 crystals, our DFT code's and VASP's mean charges of an element differed by 0.01 e in the median, and by about 0.3 e at most, in perchlorates, where our DFT code's match a calculation with all the electrons."}, "notes": ["Sites are numbered by element in the order of the structure's list, and are given only where an element's atoms differ by 0.05 e or more.", "A Bader charge is not an oxidation state: in a salt it's usually smaller, and in an alloy it also counts how the atoms share the space.", "Our own script averages the atoms' charges, and gives any maximum of the density on a bond between two like atoms of a non-metal or metalloid to those atoms.", "Electrons between the atoms, as in an electride, count as an atom's unless the density has a maximum there.", "The values leave out spin–orbit coupling.", "The remaining notes are on the crystal's structure and ground state.", "r²SCAN leaves the 4f electron of trivalent Ce at the Fermi level, which can make an insulator a metal. A partly filled 4f shell has several states in r²SCAN, and a calculation can end in one that is up to 0.1 eV per atom above the lowest.", "r²SCAN can give a metal moments that are too large, or that the real one lacks, and can choose the wrong order."], "caution": "The crystal's structure or ground state is in some doubt; see the notes after the results.", "structure": {"cell": {"a": 13.454, "b": 8.638, "c": 10.618, "beta": 100.54}, "sites": [["Ce", "4i", 0.2088, 0, 0.4605], ["Ce", "4i", 0.3212, 0, 0.9764], ["Ce", "8j", 0.0589, 0.2465, 0.7006], ["Ta", "2a", 0, 0, 0], ["S", "2c", 0, 0, 0.5], ["S", "4i", 0.0611, 0, 0.2262], ["S", "4i", 0.208, 0, 0.721], ["S", "4i", 0.3023, 0, 0.2467], ["S", "4i", 0.4813, 0, 0.8317], ["S", "8j", 0.1285, 0.1896, 0.9715], ["S", "8j", 0.128, 0.3007, 0.4658]], "relaxed_in": "r²SCAN", "starting_structure": "a guess, made by putting other elements into another crystal's structure, and relaxing or resizing it with learned potentials"}, "values": {"mean_charges_e": {"Ce": 1.97, "Ta": 2.26, "S": -1.06}, "charges_of_unlike_sites_e": {"S1": -1.02, "S2": -1.03, "S3": -1.09, "S4": -1.08, "S5": -1.08, "S6": -1.06, "S7": -1.04}, "mean_basin_volumes_Å3": {"Ce": 18.6, "Ta": 11.7, "S": 26.2}}, "ground_state": {"method": "r²SCAN", "program": "our DFT code", "energy_above_hull_meV_per_atom": 6, "magnetic_order": "ferromagnetic", "kind_of_order_is_decided_in_this_method": false}, "notes_on_the_results": {"notes": ["The remaining notes are on the crystal's structure and ground state.", "The magnetic order is undecided, since the lowest states are too close to rank with confidence."]}, "run_times": {"this_property": ["Our DFT code, r²SCAN single point with Bader charges, with its SCF unconverged (26 atoms, 192 k-points, spin-polarised): 16 min on 16 vCPUs (Intel Xeon).", "Our DFT code, r²SCAN single point with Bader charges (26 atoms, 192 k-points, spin-polarised): 26 min on 32 vCPUs (Intel Xeon).", "Together these used 18 vCPU-hours."]}}